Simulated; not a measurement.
{"material": "Pnma MgB₄(100) on P4₂/mnm GeO₂(100)", "family": "junctions of semiconductors and insulators", "design": {"substrate": "GeO2", "film": "MgB4", "fit": 1}, "method": "One abrupt interface between two stoichiometric slabs in vacuum, at 0 K, with the film strained to the substrate. Indices are on the axes of each space group's standard setting. Each crystal was relaxed beforehand in r²SCAN+rVV10 in VASP. The learned potential PET-MAD ranked its faces and endings, and with D3 chose the arrangement, and but for magnetic metals and some other magnets set the film's thinning and inner displacements and each slab's far face, which DFT holds as they are. r²SCAN+rVV10 in our DFT code (PAW, 480 eV, dipole correction) relaxed up to 6 Å on each side of the interface, and the same atoms of each slab alone, for up to three pairs of endings. The values are those of the pair with the highest work of separation less the cost of its two cuts, which is the potential's less what the bare slabs gain in DFT. Band edges are those of the unstrained bulk crystals in HSE06, plus any spin–orbit shift from r²SCAN in VASP, lined up by the atoms' potentials in each slab's middle, and followed to the interface along any field there.", "check_against_measurements": {"summary": "The valence offsets were compared with published measurements on 103 pairs, whatever face was measured, and the conduction offsets on 40, many of them derived from measured gaps. They were 0.91 and 0.93 eV off (root mean square). Half of the valence offsets were within 0.38 eV, but 19 missed by over 1 eV, and the worst by 3.9 eV. Sorted afterwards, those with a face that is said to be made neutral by a partly filled plane, or with a warning of a field, did no better than predicting no change, and those with a gap of over 6 eV were about 1.2 eV off. The work and the dipole are unchecked. About a fifth of the library was added after this comparison: most of its magnets, ordered alloys and semimetals, every crystal of over 24 atoms, and those with Pr, Nd or a noble gas.", "properties": {"valence offset": {"bar": "missed, with a mean error in a change of 0.92 eV, against a bar of 0.35 and 1.76 for predicting no change", "least_change_taken_as_resolved": "0.95 eV"}, "conduction offset": {"bar": "missed, with a mean error in a change of 0.70 eV, against a bar of 0.35 and 1.42 for predicting no change", "least_change_taken_as_resolved": "0.95 eV"}}}, "warnings": ["Nothing tests how far the two crystals would react in time, or whether this interface could be grown. Other faces, endings or oxygen contents can give very different values."], "caution": "Some of these results are doubtful; see the notes after them.", "substrate": {"formula": "GeO2", "space_group": "P4_2/mnm", "lattice_lengths_A": [4.4, 4.4, 2.875], "face": "(100)", "cells_in_the_ending": 1, "outer_planes_before_relaxing": "O, Ge at 0.9 Å, O at 1.7 Å, O at 2.2 Å", "on_the_relaxed_bare_face": "each element's outermost atom lies at a depth of 0.0 Å for O and 1.0 Å for Ge", "hse06_gap_eV": 3.75, "r2scan_rvv10_gap_without_spin_orbit_coupling_eV": 2.51, "spin_orbit_coupling_included": true, "bare_ionisation_energy_eV": 9.57, "bare_electron_affinity_eV": 5.82}, "film": {"formula": "MgB4", "space_group": "Pnma", "lattice_lengths_A": [5.467, 4.377, 7.393], "face": "(100)", "cells_in_the_ending": 1, "outer_planes_before_relaxing": "MgB, B₂ at 0.5 Å, B at 1.0 Å, B at 1.3 Å", "on_the_relaxed_bare_face": "each element's outermost atom lies at a depth of 0.0 Å for Mg and 0.0 Å for B", "note": "The lattice lengths are the unstrained crystal's, and the bare levels the strained film's.", "hse06_gap_eV": 0.67, "r2scan_rvv10_gap_without_spin_orbit_coupling_eV": 0.44, "spin_orbit_coupling_included": false, "bare_ionisation_energy_eV": 3.02, "bare_electron_affinity_eV": 2.35}, "fit": "2 cells of MgB₄(100) on 5 of GeO₂(100), with [010] along [010], in 63.2 Å² and 280 atoms; the film is strained by +0.5% and −2.8% in the plane and +1.9% along its normal", "values": {"valence_offset_eV": 4.83, "conduction_offset_eV": 1.75, "work_of_separation_J_per_m2": 1.12, "shortest_distance_across_A": 1.39, "interface_dipole_eV": -1.72, "alignment": "a broken gap (type III), with the lower conduction edge in GeO₂ and the higher valence edge in MgB₄"}, "standard_errors": {"valence_offset_eV": 0.2, "conduction_offset_eV": 0.2, "interface_dipole_eV": 0.2}, "definitions": {"valence_offset_eV": "The film's valence edge less the substrate's.", "conduction_offset_eV": "The film's conduction edge less the substrate's.", "work_of_separation_J_per_m2": "The energy to part the interface into two relaxed slabs, with the film still strained.", "shortest_distance_across_A": "The shortest distance between an atom of the substrate and one of the film.", "interface_dipole_eV": "How far joining raises the film's levels against the substrate's, from where a common vacuum level puts them.", "standard_errors": "Rough allowances for tied endings, a field in a slab, charge in r²SCAN's bands or a semimetal's gap on the k-mesh. They aren't statistical, and leave out the method's own error."}, "search": ["the learned potential PET-MAD, with D3's dispersion, relaxed 32 placings, and has a work of separation of 1.37 J/m² for this one", "GeO₂ ends, before relaxing and in one cell of its face, in O, Ge at 0.9 Å, O at 1.7 Å, O at 2.2 Å", "MgB₄ ends, before relaxing and in one cell of its face, in MgB, B₂ at 0.5 Å, B at 1.0 Å, B at 1.3 Å"], "other_endings": [], "bonding": "shortest distance across 1.39 Å (B–O, the film's atom first); contacts within 1.17 times their covalent radii and 0.7 Å of both atoms' shortest: B–O 3.2 per nm² at 1.39–1.68 Å, Mg–O 4.7 per nm² at 1.95–2.16 Å", "structure": {"cell_A": [[0.0, 4.4, 0.0], [-14.376, 0.0, 0.0], [0.0, 0.0, 53.76]], "symbols": "O Ge O O Ge O O Ge O O Ge O O Ge O O Ge O O Ge O O Ge O O Ge O O Ge O O Ge O O Ge O O Ge O O Ge O O Ge O O Ge O O Ge O O Ge O O Ge O O Ge O O Ge O O Ge O O Ge O O Ge O O Ge O O Ge O O Ge O O Ge O O Ge O O Ge O O Ge O O Ge O O Ge O O Ge O O Ge O O Ge O O Ge O O Ge O O Ge O O Ge O Mg B B B B B B B B Mg Mg B B B B B B B B Mg Mg B B B B B B B B Mg Mg B B B B B B B B Mg Mg B B B B B B B B Mg Mg B B B B B B B B Mg Mg B B B B B B B B Mg Mg B B B B B B B B Mg Mg B B B B B B B B Mg Mg B B B B B B B B Mg Mg B B B B B B B B Mg Mg B B B B B B B B Mg Mg B B B B B B B B Mg Mg B B B B B B B B Mg Mg B B B B B B B B Mg Mg B B B B B B B B Mg", "substrate_atoms": 120, "positions_from_the_learned_potential_A": [[-11.5, 1.6, 6.69], [-10.06, 2.12, 7.66], [-11.5, 3.2, 8.44], [-10.06, 0.92, 9.05], [-11.5, 0.0, 9.86], [-10.06, 3.54, 10.71], [-11.5, 1.34, 11.22], [-10.06, 2.2, 12.07], [-11.5, 3.06, 12.92], [-10.06, 0.86, 13.41], [-11.5, 0.0, 14.27], [-10.06, 3.54, 15.12], [-11.5, 1.34, 15.61], [-10.06, 2.2, 16.47], [-11.5, 3.06, 17.32], [-10.06, 0.86, 17.81], [-11.5, 0.0, 18.67], [-10.06, 3.58, 19.55], [-11.5, 1.34, 20.07], [-10.06, 2.24, 20.81], [-11.46, 3.12, 21.72], [-10.05, 1.04, 22.29], [-11.49, 0.02, 22.95], [-10.03, 3.92, 24.07], [-8.63, 1.6, 6.69], [-7.19, 2.12, 7.66], [-8.63, 3.2, 8.44], [-7.19, 0.92, 9.05], [-8.63, 0.0, 9.86], [-7.19, 3.54, 10.71], [-8.63, 1.34, 11.22], [-7.19, 2.2, 12.07], [-8.63, 3.06, 12.92], [-7.19, 0.86, 13.41], [-8.63, 0.0, 14.27], [-7.19, 3.54, 15.12], [-8.63, 1.34, 15.61], [-7.19, 2.2, 16.47], [-8.63, 3.06, 17.32], [-7.19, 0.86, 17.81], [-8.63, 0.0, 18.67], [-7.21, 3.57, 19.53], [-8.64, 1.37, 20.03], [-7.18, 2.23, 20.8], [-8.63, 3.11, 21.75], [-7.2, 1.0, 22.17], [-8.6, 0.06, 22.93], [-7.28, 4.24, 24.16], [-5.75, 1.6, 6.69], [-4.31, 2.12, 7.66], [-5.75, 3.2, 8.44], [-4.31, 0.92, 9.05], [-5.75, 0.0, 9.86], [-4.31, 3.54, 10.71], [-5.75, 1.34, 11.22], [-4.31, 2.2, 12.07], [-5.75, 3.06, 12.92], [-4.31, 0.86, 13.41], [-5.75, 0.0, 14.27], [-4.31, 3.54, 15.12], [-5.75, 1.34, 15.61], [-4.31, 2.2, 16.47], [-5.75, 3.06, 17.32], [-4.31, 0.86, 17.81], [-5.75, 0.0, 18.67], [-4.31, 3.55, 19.56], [-5.74, 1.35, 20.02], [-4.3, 2.21, 20.85], [-5.81, 3.17, 21.65], [-4.48, 1.09, 22.42], [-5.74, 4.35, 23.0], [-4.73, 3.4, 24.09], [-2.88, 1.6, 6.69], [-1.44, 2.12, 7.66], [-2.88, 3.2, 8.44], [-1.44, 0.92, 9.05], [-2.88, 0.0, 9.86], [-1.44, 3.54, 10.71], [-2.88, 1.34, 11.22], [-1.44, 2.2, 12.07], [-2.88, 3.06, 12.92], [-1.44, 0.86, 13.41], [-2.88, 0.0, 14.27], [-1.44, 3.54, 15.12], [-2.88, 1.34, 15.61], [-1.44, 2.2, 16.47], [-2.88, 3.06, 17.32], [-1.44, 0.86, 17.81], [-2.88, 0.0, 18.67], [-1.44, 3.54, 19.59], [-2.87, 1.29, 20.09], [-1.44, 2.16, 20.96], [-2.9, 2.95, 21.89], [-1.29, 1.03, 22.47], [-3.17, 2.01, 23.59], [-1.05, 3.71, 24.46], [-0.0, 1.6, 6.69], [-12.94, 2.12, 7.66], [-14.38, 3.2, 8.44], [-12.94, 0.92, 9.05], [-14.38, 0.0, 9.86], [-12.94, 3.54, 10.71], [-0.0, 1.34, 11.22], [-12.94, 2.2, 12.07], [0.0, 3.06, 12.92], [-12.94, 0.86, 13.41], [0.0, 0.0, 14.27], [-12.94, 3.54, 15.12], [0.0, 1.34, 15.61], [-12.94, 2.2, 16.47], [0.0, 3.06, 17.32], [-12.94, 0.86, 17.81], [0.0, 0.0, 18.67], [-12.92, 3.56, 19.56], [-14.37, 1.34, 20.08], [-12.95, 2.22, 20.86], [-14.33, 3.14, 21.76], [-12.89, 1.04, 22.36], [-0.02, 4.34, 23.11], [-12.78, 3.81, 24.05], [-6.73, 0.59, 47.07], [-10.23, 0.59, 46.99], [-8.83, 1.41, 46.96], [-8.84, 4.18, 46.96], [-11.79, 0.6, 46.44], [-8.07, 2.8, 46.5], [-12.46, 1.96, 45.67], [-12.46, 3.63, 45.66], [-6.81, 2.8, 45.33], [-10.33, 2.79, 45.73], [-8.45, 0.59, 44.7], [-11.89, 0.6, 44.62], [-6.25, 1.44, 44.26], [-6.25, 4.15, 44.26], [-10.48, 0.6, 43.72], [-6.9, 2.8, 43.47], [-9.82, 1.96, 42.97], [-9.82, 3.63, 42.97], [-8.29, 2.8, 42.46], [-11.98, 2.77, 42.39], [-6.79, 0.61, 42.02], [-10.47, 0.59, 41.96], [-8.95, 1.44, 41.46], [-8.94, 4.15, 41.47], [-11.9, 0.59, 40.98], [-8.31, 2.8, 40.65], [-12.53, 1.95, 40.16], [-12.54, 3.64, 40.16], [-6.88, 2.79, 39.67], [-10.38, 2.81, 39.6], [-8.39, 0.57, 39.24], [-11.88, 0.6, 39.17], [-6.24, 1.44, 38.68], [-6.22, 4.15, 38.68], [-10.45, 0.6, 38.2], [-6.86, 2.79, 37.86], [-9.81, 1.95, 37.38], [-9.83, 3.64, 37.38], [-8.29, 2.8, 36.89], [-11.98, 2.77, 36.82], [-6.79, 0.61, 36.45], [-10.47, 0.59, 36.39], [-8.95, 1.44, 35.89], [-8.94, 4.15, 35.9], [-11.9, 0.59, 35.41], [-8.31, 2.8, 35.08], [-12.53, 1.95, 34.59], [-12.54, 3.64, 34.59], [-6.88, 2.79, 34.1], [-10.38, 2.81, 34.03], [-8.39, 0.57, 33.67], [-11.88, 0.6, 33.6], [-6.24, 1.44, 33.11], [-6.22, 4.15, 33.1], [-10.45, 0.6, 32.62], [-6.86, 2.79, 32.29], [-9.81, 1.95, 31.81], [-9.83, 3.64, 31.81], [-8.29, 2.8, 31.32], [-11.98, 2.77, 31.24], [-6.83, 0.6, 30.69], [-10.46, 0.6, 30.79], [-8.95, 1.45, 30.3], [-8.96, 4.15, 30.3], [-11.82, 0.58, 29.73], [-8.29, 2.8, 29.58], [-12.46, 1.93, 28.92], [-12.44, 3.61, 28.92], [-6.9, 2.81, 28.66], [-10.18, 2.63, 28.35], [-7.92, 0.59, 25.99], [-11.86, 0.54, 27.86], [-6.36, 1.46, 27.59], [-6.38, 4.19, 27.61], [-10.66, 0.58, 26.57], [-7.09, 2.82, 26.87], [-10.0, 1.98, 26.05], [-9.99, 3.67, 25.64], [-8.66, 2.8, 26.24], [-12.19, 2.9, 25.69], [-13.92, 0.59, 47.07], [-3.04, 0.59, 46.99], [-1.65, 1.41, 46.96], [-1.65, 4.18, 46.96], [-4.6, 0.6, 46.44], [-0.88, 2.8, 46.5], [-5.27, 1.96, 45.67], [-5.27, 3.63, 45.66], [-14.0, 2.8, 45.33], [-3.14, 2.79, 45.73], [-1.26, 0.59, 44.7], [-4.71, 0.6, 44.62], [-13.44, 1.44, 44.26], [-13.43, 4.15, 44.26], [-3.3, 0.6, 43.72], [-14.09, 2.8, 43.47], [-2.63, 1.96, 42.97], [-2.63, 3.63, 42.97], [-1.1, 2.8, 42.46], [-4.79, 2.77, 42.39], [-13.97, 0.61, 42.02], [-3.29, 0.59, 41.96], [-1.76, 1.44, 41.46], [-1.75, 4.15, 41.47], [-4.71, 0.59, 40.98], [-1.12, 2.8, 40.65], [-5.35, 1.95, 40.16], [-5.36, 3.64, 40.16], [-14.07, 2.79, 39.67], [-3.19, 2.81, 39.6], [-1.2, 0.57, 39.24], [-4.7, 0.6, 39.17], [-13.42, 1.44, 38.68], [-13.41, 4.15, 38.68], [-3.27, 0.6, 38.2], [-14.05, 2.79, 37.86], [-2.62, 1.95, 37.38], [-2.64, 3.64, 37.38], [-1.1, 2.8, 36.89], [-4.79, 2.77, 36.82], [-13.97, 0.61, 36.45], [-3.29, 0.59, 36.39], [-1.76, 1.44, 35.89], [-1.75, 4.15, 35.9], [-4.71, 0.59, 35.41], [-1.12, 2.8, 35.08], [-5.35, 1.95, 34.59], [-5.36, 3.64, 34.59], [-14.07, 2.79, 34.1], [-3.19, 2.81, 34.03], [-1.2, 0.57, 33.67], [-4.7, 0.6, 33.6], [-13.42, 1.44, 33.11], [-13.41, 4.15, 33.1], [-3.27, 0.6, 32.62], [-14.05, 2.79, 32.29], [-2.62, 1.95, 31.81], [-2.64, 3.64, 31.81], [-1.1, 2.8, 31.32], [-4.79, 2.77, 31.24], [-13.92, 0.59, 30.8], [-3.26, 0.6, 30.77], [-1.72, 1.44, 30.32], [-1.72, 4.16, 30.31], [-4.67, 0.61, 29.76], [-1.04, 2.8, 29.54], [-5.36, 1.97, 28.98], [-5.36, 3.67, 28.98], [-14.02, 2.79, 28.55], [-3.18, 2.83, 28.68], [-1.2, 0.64, 27.93], [-4.77, 0.62, 27.91], [-13.43, 1.43, 27.46], [-13.42, 4.14, 27.5], [-3.31, 0.63, 26.9], [-14.12, 2.79, 26.74], [-2.77, 2.09, 26.49], [-2.61, 3.6, 26.54], [-1.03, 3.21, 25.75], [-4.85, 3.16, 25.99]], "relaxed_positions_A": [[-11.5, 1.6, 6.69], [-10.06, 2.12, 7.66], [-11.5, 3.2, 8.44], [-10.06, 0.92, 9.05], [-11.5, 0.0, 9.86], [-10.06, 3.54, 10.71], [-11.5, 1.34, 11.22], [-10.06, 2.2, 12.07], [-11.5, 3.06, 12.92], [-10.06, 0.86, 13.41], [-11.5, 0.0, 14.27], [-10.06, 3.54, 15.12], [-11.5, 1.34, 15.61], [-10.06, 2.2, 16.47], [-11.5, 3.06, 17.32], [-10.06, 0.86, 17.81], [-11.5, 0.0, 18.67], [-10.06, 3.56, 19.52], [-11.49, 1.35, 20.03], [-10.06, 2.24, 20.82], [-11.47, 3.13, 21.67], [-10.04, 1.03, 22.26], [-11.47, -0.0, 22.97], [-10.02, 3.86, 24.03], [-8.63, 1.6, 6.69], [-7.19, 2.12, 7.66], [-8.63, 3.2, 8.44], [-7.19, 0.92, 9.05], [-8.63, 0.0, 9.86], [-7.19, 3.54, 10.71], [-8.63, 1.34, 11.22], [-7.19, 2.2, 12.07], [-8.63, 3.06, 12.92], [-7.19, 0.86, 13.41], [-8.63, 0.0, 14.27], [-7.19, 3.54, 15.12], [-8.63, 1.34, 15.61], [-7.19, 2.2, 16.47], [-8.63, 3.06, 17.32], [-7.19, 0.86, 17.81], [-8.63, 0.0, 18.67], [-7.21, 3.55, 19.5], [-8.63, 1.37, 20.0], [-7.18, 2.23, 20.81], [-8.62, 3.13, 21.71], [-7.21, 1.0, 22.17], [-8.6, 0.05, 22.96], [-7.24, 4.16, 24.14], [-5.75, 1.6, 6.69], [-4.31, 2.12, 7.66], [-5.75, 3.2, 8.44], [-4.31, 0.92, 9.05], [-5.75, 0.0, 9.86], [-4.31, 3.54, 10.71], [-5.75, 1.34, 11.22], [-4.31, 2.2, 12.07], [-5.75, 3.06, 12.92], [-4.31, 0.86, 13.41], [-5.75, 0.0, 14.27], [-4.31, 3.54, 15.12], [-5.75, 1.34, 15.61], [-4.31, 2.2, 16.47], [-5.75, 3.06, 17.32], [-4.31, 0.86, 17.81], [-5.75, 0.0, 18.67], [-4.31, 3.53, 19.52], [-5.74, 1.34, 20.0], [-4.3, 2.19, 20.86], [-5.8, 3.18, 21.61], [-4.48, 1.08, 22.41], [-5.74, 4.33, 23.0], [-4.7, 3.38, 24.07], [-2.88, 1.6, 6.69], [-1.44, 2.12, 7.66], [-2.88, 3.2, 8.44], [-1.44, 0.92, 9.05], [-2.88, 0.0, 9.86], [-1.44, 3.54, 10.71], [-2.88, 1.34, 11.22], [-1.44, 2.2, 12.07], [-2.88, 3.06, 12.92], [-1.44, 0.86, 13.41], [-2.88, 0.0, 14.27], [-1.44, 3.54, 15.12], [-2.88, 1.34, 15.61], [-1.44, 2.2, 16.47], [-2.88, 3.06, 17.32], [-1.44, 0.86, 17.81], [-2.88, 0.0, 18.67], [-1.44, 3.53, 19.56], [-2.87, 1.29, 20.06], [-1.43, 2.14, 20.97], [-2.9, 2.95, 21.84], [-1.27, 1.01, 22.43], [-3.17, 2.06, 23.63], [-1.07, 3.72, 24.4], [-0.0, 1.6, 6.69], [-12.94, 2.12, 7.66], [-14.38, 3.2, 8.44], [-12.94, 0.92, 9.05], [-14.38, 0.0, 9.86], [-12.94, 3.54, 10.71], [-0.0, 1.34, 11.22], [-12.94, 2.2, 12.07], [0.0, 3.06, 12.92], [-12.94, 0.86, 13.41], [0.0, 0.0, 14.27], [-12.94, 3.54, 15.12], [0.0, 1.34, 15.61], [-12.94, 2.2, 16.47], [0.0, 3.06, 17.32], [-12.94, 0.86, 17.81], [0.0, 0.0, 18.67], [-12.92, 3.55, 19.52], [-14.36, 1.34, 20.05], [-12.95, 2.22, 20.86], [-14.33, 3.15, 21.72], [-12.87, 1.03, 22.34], [0.0, 4.34, 23.09], [-12.78, 3.78, 24.03], [-6.75, 0.53, 47.05], [-10.25, 0.54, 46.97], [-8.85, 1.35, 46.95], [-8.85, 4.13, 46.95], [-11.81, 0.54, 46.43], [-8.09, 2.74, 46.48], [-12.48, 1.9, 45.65], [-12.48, 3.58, 45.65], [-6.83, 2.74, 45.32], [-10.35, 2.74, 45.72], [-8.46, 0.54, 44.69], [-11.91, 0.54, 44.61], [-6.27, 1.39, 44.25], [-6.26, 4.09, 44.25], [-10.5, 0.54, 43.7], [-6.92, 2.74, 43.46], [-9.84, 1.9, 42.96], [-9.84, 3.58, 42.96], [-8.31, 2.75, 42.45], [-12.0, 2.72, 42.37], [-6.8, 0.56, 42.01], [-10.49, 0.54, 41.94], [-8.97, 1.39, 41.45], [-8.95, 4.1, 41.45], [-11.92, 0.54, 40.96], [-8.32, 2.74, 40.64], [-12.55, 1.9, 40.15], [-12.56, 3.58, 40.15], [-6.9, 2.73, 39.66], [-10.4, 2.75, 39.59], [-8.4, 0.52, 39.23], [-11.9, 0.55, 39.16], [-6.25, 1.38, 38.67], [-6.23, 4.09, 38.66], [-10.47, 0.54, 38.18], [-6.87, 2.74, 37.85], [-9.83, 1.9, 37.37], [-9.84, 3.58, 37.36], [-8.31, 2.75, 36.88], [-12.0, 2.72, 36.8], [-6.8, 0.56, 36.44], [-10.49, 0.54, 36.37], [-8.97, 1.39, 35.88], [-8.95, 4.1, 35.88], [-11.92, 0.54, 35.39], [-8.32, 2.74, 35.07], [-12.55, 1.9, 34.58], [-12.56, 3.58, 34.58], [-6.9, 2.73, 34.09], [-10.4, 2.75, 34.02], [-8.4, 0.52, 33.66], [-11.9, 0.55, 33.58], [-6.25, 1.38, 33.1], [-6.23, 4.09, 33.09], [-10.47, 0.54, 32.61], [-6.87, 2.74, 32.28], [-9.83, 1.9, 31.8], [-9.84, 3.58, 31.79], [-8.31, 2.75, 31.3], [-12.0, 2.72, 31.23], [-6.86, 0.53, 30.65], [-10.48, 0.55, 30.78], [-8.96, 1.38, 30.32], [-8.97, 4.09, 30.31], [-11.86, 0.55, 29.74], [-8.32, 2.74, 29.55], [-12.51, 1.9, 28.92], [-12.49, 3.59, 28.92], [-6.92, 2.72, 28.64], [-10.22, 2.52, 28.37], [-7.91, 0.52, 26.04], [-11.9, 0.52, 27.87], [-6.36, 1.37, 27.61], [-6.39, 4.11, 27.63], [-10.7, 0.53, 26.57], [-7.07, 2.73, 26.86], [-10.02, 1.91, 26.0], [-9.99, 3.6, 25.68], [-8.65, 2.73, 26.2], [-12.19, 2.9, 25.74], [-13.94, 0.53, 47.05], [-3.06, 0.54, 46.97], [-1.66, 1.35, 46.95], [-1.67, 4.13, 46.95], [-4.62, 0.54, 46.43], [-0.9, 2.74, 46.48], [-5.29, 1.9, 45.65], [-5.29, 3.58, 45.65], [-14.02, 2.74, 45.32], [-3.16, 2.74, 45.72], [-1.27, 0.54, 44.69], [-4.72, 0.54, 44.61], [-13.45, 1.39, 44.25], [-13.45, 4.09, 44.25], [-3.31, 0.54, 43.7], [-14.11, 2.74, 43.46], [-2.65, 1.9, 42.96], [-2.65, 3.58, 42.96], [-1.12, 2.75, 42.45], [-4.81, 2.72, 42.37], [-13.99, 0.56, 42.01], [-3.3, 0.54, 41.94], [-1.78, 1.39, 41.45], [-1.77, 4.1, 41.45], [-4.73, 0.54, 40.96], [-1.14, 2.74, 40.64], [-5.36, 1.9, 40.15], [-5.37, 3.58, 40.15], [-14.09, 2.73, 39.66], [-3.21, 2.75, 39.59], [-1.21, 0.52, 39.23], [-4.71, 0.55, 39.16], [-13.44, 1.38, 38.67], [-13.42, 4.09, 38.66], [-3.28, 0.54, 38.18], [-14.06, 2.74, 37.85], [-2.64, 1.9, 37.37], [-2.65, 3.58, 37.36], [-1.12, 2.75, 36.88], [-4.81, 2.72, 36.8], [-13.99, 0.56, 36.44], [-3.3, 0.54, 36.37], [-1.78, 1.39, 35.88], [-1.77, 4.1, 35.88], [-4.73, 0.54, 35.39], [-1.14, 2.74, 35.07], [-5.36, 1.9, 34.58], [-5.37, 3.58, 34.58], [-14.09, 2.73, 34.09], [-3.21, 2.75, 34.02], [-1.21, 0.52, 33.66], [-4.71, 0.55, 33.58], [-13.44, 1.38, 33.1], [-13.42, 4.09, 33.09], [-3.28, 0.54, 32.61], [-14.06, 2.74, 32.28], [-2.64, 1.9, 31.8], [-2.65, 3.58, 31.79], [-1.12, 2.75, 31.3], [-4.81, 2.72, 31.23], [-13.95, 0.53, 30.78], [-3.28, 0.54, 30.78], [-1.74, 1.39, 30.32], [-1.74, 4.1, 30.32], [-4.71, 0.53, 29.8], [-1.09, 2.75, 29.52], [-5.36, 1.88, 28.98], [-5.4, 3.58, 29.01], [-14.06, 2.75, 28.53], [-3.21, 2.9, 28.7], [-1.23, 0.65, 27.99], [-4.76, 0.51, 27.97], [-13.48, 1.4, 27.47], [-13.48, 4.12, 27.51], [-3.33, 0.38, 26.92], [-14.15, 2.78, 26.71], [-2.92, 1.85, 26.58], [-2.62, 3.36, 26.49], [-1.05, 3.21, 25.7], [-4.92, 3.12, 25.99]], "largest_force_eV_per_A": 0.12}, "notes_on_the_results": {"warnings": ["The slab of GeO₂ carries a field, by which its levels are put 0.25 eV lower at the interface than in its middle. The values are less sure for that.", "The slab of MgB₄ carries a field, by which its levels are put 0.22 eV higher at the interface than in its middle. The values are less sure for that.", "Alone, the slab of MgB₄ has states deep in its gap, as a face that isn't fully reconstructed does. Its bare levels, the dipole and the work may therefore be far from a real surface's, and so may the line-up where the crystals hardly bond.", "In r²SCAN's narrower gaps the two crystals' bands overlap, so charge that passes between them may make the offsets too small.", "The joined cell has rearranged, moving an atom of Ge in GeO₂ by 2.2 Å and an atom of Mg in MgB₄ by 2.1 Å, and another search could end elsewhere.", "The crystals have begun to react or mix, and the values include that. These atoms have lost at least half of their shortest bonds to their own crystal, and are bonded to the other: 1 O of GeO₂ (from Ge to B).", "Alone, the slab of MgB₄ has rearranged, moving an atom of Mg by 1.6 Å. Its bare levels are that slab's, and the work is measured against it."]}, "run_times": ["structure search with the learned potential PET-MAD and D3 (280 atoms): 1,159 s on 16 vCPUs (AMD EPYC).", "r²SCAN+rVV10 potentials and edges of a bulk crystal in our DFT code, 2 runs (6 to 20 atoms): 4 s each on 16 vCPUs (AMD EPYC).", "HSE06 band edges of a bulk crystal in our DFT code, 2 runs (6 to 20 atoms): 5 to 6 s each on 16 vCPUs (AMD EPYC).", "r²SCAN+rVV10 relaxation of a slab in our DFT code, 3 runs (120 to 280 atoms): 170 to 3,995 s each on 16 vCPUs (Intel Xeon).", "r²SCAN+rVV10 single point of a slab in our DFT code, 3 runs (120 to 280 atoms): 93 to 491 s each on 16 vCPUs (Intel Xeon)."]}